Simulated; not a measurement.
{"material": "Pnma Sb₂Se₃(100) on C2/m As₂Te₃(001)", "family": "junctions of semiconductors and insulators", "design": {"substrate": "As2Te3", "film": "Sb2Se3", "fit": 1}, "method": "One abrupt interface between two stoichiometric slabs in vacuum, at 0 K, with the film strained to the substrate. Indices are on the axes of each space group's standard setting. Each crystal was relaxed beforehand in r²SCAN+rVV10 in VASP. The learned potential PET-MAD ranked its faces and endings, and with D3 chose the arrangement, and but for magnetic metals and some other magnets set the film's thinning and inner displacements and each slab's far face, which DFT holds as they are. r²SCAN+rVV10 in our DFT code (PAW, 480 eV, dipole correction) relaxed up to 6 Å on each side of the interface, and the same atoms of each slab alone, for up to three pairs of endings. The values are those of the pair with the highest work of separation less the cost of its two cuts, which is the potential's less what the bare slabs gain in DFT. Band edges are those of the unstrained bulk crystals in HSE06, plus any spin–orbit shift from r²SCAN in VASP, lined up by the atoms' potentials in each slab's middle, and followed to the interface along any field there.", "check_against_measurements": {"summary": "The valence offsets were compared with published measurements on 103 pairs, whatever face was measured, and the conduction offsets on 40, many of them derived from measured gaps. They were 0.91 and 0.93 eV off (root mean square). Half of the valence offsets were within 0.38 eV, but 19 missed by over 1 eV, and the worst by 3.9 eV. Sorted afterwards, those with a face that is said to be made neutral by a partly filled plane, or with a warning of a field, did no better than predicting no change, and those with a gap of over 6 eV were about 1.2 eV off. The work and the dipole are unchecked. About a fifth of the library was added after this comparison: most of its magnets, ordered alloys and semimetals, every crystal of over 24 atoms, and those with Pr, Nd or a noble gas.", "properties": {"valence offset": {"bar": "missed, with a mean error in a change of 0.92 eV, against a bar of 0.35 and 1.76 for predicting no change", "least_change_taken_as_resolved": "0.95 eV"}, "conduction offset": {"bar": "missed, with a mean error in a change of 0.70 eV, against a bar of 0.35 and 1.42 for predicting no change", "least_change_taken_as_resolved": "0.95 eV"}}}, "known_limit": "Our DFT code often warns that a k-mesh, which is shifted off Γ, lacks the crystal's symmetry. For 107 bulk crystals with that warning, the HSE06 gaps were within 0.1 eV of VASP's. Its effect on the slabs is untested.", "warnings": ["Spin–orbit coupling may close or invert As₂Te₃'s gap, which these edges don't allow for, so they may be out by a few tenths of an eV.", "Nothing tests how far the two crystals would react in time, or whether this interface could be grown. Other faces, endings or oxygen contents can give very different values."], "substrate": {"formula": "As2Te3", "space_group": "C2/m", "lattice_lengths_A": [14.653, 4.022, 10.022], "face": "(001)", "cells_in_the_ending": 1, "outer_planes_before_relaxing": "As, Te at 1.0 Å, Te at 1.5 Å, As at 3.0 Å", "on_the_relaxed_bare_face": "each element's outermost atom lies at a depth of 0.0 Å for As and 0.8 Å for Te", "hse06_gap_eV": 0.67, "r2scan_rvv10_gap_without_spin_orbit_coupling_eV": 0.57, "spin_orbit_coupling_included": true, "bare_ionisation_energy_eV": 4.89, "bare_electron_affinity_eV": 4.22}, "film": {"formula": "Sb2Se3", "space_group": "Pnma", "lattice_lengths_A": [11.993, 3.991, 11.636], "face": "(100)", "cells_in_the_ending": 1, "outer_planes_before_relaxing": "Se, SbSe at 0.9 Å, SbSe at 2.0 Å, SbSe at 3.0 Å", "on_the_relaxed_bare_face": "each element's outermost atom lies at a depth of 0.0 Å for Se and 0.8 Å for Sb", "note": "The lattice lengths are the unstrained crystal's, and the bare levels the strained film's.", "hse06_gap_eV": 1.34, "r2scan_rvv10_gap_without_spin_orbit_coupling_eV": 1.12, "spin_orbit_coupling_included": true, "bare_ionisation_energy_eV": 5.53, "bare_electron_affinity_eV": 4.19}, "fit": "3 cells of Sb₂Se₃(100) on 5 of As₂Te₃(001), with [010] along [1-50], in 147.3 Å² and 270 atoms; the film is strained by +4.6% and +1.1% in the plane and −2.1% along its normal", "values": {"valence_offset_eV": -0.72, "conduction_offset_eV": -0.04, "work_of_separation_J_per_m2": 0.25, "shortest_distance_across_A": 3.15, "interface_dipole_eV": -0.08, "alignment": "between types I and II, as the two conduction edges are nearly level"}, "standard_errors": {}, "definitions": {"valence_offset_eV": "The film's valence edge less the substrate's.", "conduction_offset_eV": "The film's conduction edge less the substrate's.", "work_of_separation_J_per_m2": "The energy to part the interface into two relaxed slabs, with the film still strained.", "shortest_distance_across_A": "The shortest distance between an atom of the substrate and one of the film.", "interface_dipole_eV": "How far joining raises the film's levels against the substrate's, from where a common vacuum level puts them."}, "search": ["the learned potential PET-MAD, with D3's dispersion, relaxed 32 placings, and has a work of separation of 0.28 J/m² for this one", "As₂Te₃ ends, before relaxing and in one cell of its face, in As, Te at 1.0 Å, Te at 1.5 Å, As at 3.0 Å", "Sb₂Se₃ ends, before relaxing and in one cell of its face, in Se, SbSe at 0.9 Å, SbSe at 2.0 Å, SbSe at 3.0 Å"], "other_endings": [], "bonding": "shortest distance across 3.15 Å (Se–As, the film's atom first); contacts within 1.17 times their covalent radii and 0.7 Å of both atoms' shortest: none", "structure": {"cell_A": [[-10.054, -7.327, 0.0], [10.054, -7.327, 0.0], [0.0, 0.0, 67.2]], "symbols": "As Te Te As Te Te As Te Te As As Te Te As Te Te As Te Te As As Te Te As Te Te As Te Te As As Te Te As Te Te As Te Te As As Te Te As Te Te As Te Te As As Te Te As Te Te As Te Te As As Te Te As Te Te As Te Te As As Te Te As Te Te As Te Te As As Te Te As Te Te As Te Te As As Te Te As Te Te As Te Te As As Te Te As Te Te As Te Te As As Te Te As Te Te As Te Te As As Te Te As Te Te As Te Te As As Te Te As Te Te As Te Te As As Te Te As Te Te As Te Te As Se Sb Se Se Sb Sb Se Se Sb Se Se Sb Se Se Sb Sb Se Se Sb Se Se Sb Se Se Sb Sb Se Se Sb Se Se Sb Se Se Sb Sb Se Se Sb Se Se Sb Se Se Sb Sb Se Se Sb Se Se Sb Se Se Sb Sb Se Se Sb Se Se Sb Se Se Sb Sb Se Se Sb Se Se Sb Se Se Sb Sb Se Se Sb Se Se Sb Se Se Sb Sb Se Se Sb Se Se Sb Se Se Sb Sb Se Se Sb Se Se Sb Se Se Sb Sb Se Se Sb Se Se Sb Se Se Sb Sb Se Se Sb Se", "substrate_atoms": 150, "positions_from_the_learned_potential_A": [[6.05, -7.68, 7.03], [-6.03, -5.22, 7.87], [4.04, -8.75, 8.46], [-4.03, -6.03, 9.84], [-4.02, -3.52, 10.94], [-6.03, -7.03, 11.59], [-6.03, -4.5, 12.69], [4.02, -9.21, 14.15], [-4.02, -5.41, 14.62], [-4.02, -2.97, 15.65], [-6.03, -6.78, 16.9], [4.02, -11.68, 17.93], [4.02, -7.87, 18.4], [-4.02, -5.25, 19.86], [6.03, -10.05, 20.95], [-6.03, -6.23, 21.6], [4.02, -11.02, 22.68], [4.02, -8.4, 24.14], [-4.02, -4.6, 24.61], [6.03, -9.49, 25.64], [-6.03, -5.97, 26.89], [4.02, -10.87, 27.92], [-4.02, -7.06, 28.39], [-4.02, -4.44, 29.85], [5.97, -9.25, 30.92], [-6.02, -5.42, 31.6], [4.01, -10.25, 32.73], [3.95, -7.55, 34.21], [-3.97, -3.73, 34.6], [6.1, -8.6, 35.47], [0.01, -0.35, 7.03], [-2.01, -5.22, 7.87], [8.06, -8.75, 8.46], [-0.0, -6.03, 9.84], [0.0, -3.52, 10.94], [-2.01, -7.03, 11.59], [-2.01, -4.5, 12.69], [-2.01, -1.88, 14.15], [0.0, -5.41, 14.62], [0.0, -2.97, 15.65], [-2.01, -6.78, 16.9], [-2.01, -4.35, 17.93], [8.04, -7.87, 18.4], [0.0, -5.25, 19.86], [0.0, -2.72, 20.95], [-2.01, -6.23, 21.6], [-2.01, -3.69, 22.68], [8.04, -8.4, 24.14], [0.0, -4.6, 24.61], [0.0, -2.16, 25.64], [-2.01, -5.97, 26.89], [-2.01, -3.54, 27.92], [0.0, -7.06, 28.39], [0.0, -4.44, 29.85], [0.01, -1.9, 30.87], [-1.99, -5.44, 31.56], [-2.01, -2.89, 32.63], [7.97, -7.5, 33.86], [0.05, -3.67, 34.54], [-0.0, -1.15, 35.28], [-6.02, -7.68, 7.03], [2.01, -5.22, 7.87], [-8.03, -8.75, 8.46], [4.02, -6.03, 9.84], [4.02, -3.52, 10.94], [2.01, -7.03, 11.59], [2.01, -4.5, 12.69], [2.01, -1.88, 14.15], [4.02, -5.41, 14.62], [4.02, -2.97, 15.65], [2.01, -6.78, 16.9], [2.01, -4.35, 17.93], [-8.04, -7.87, 18.4], [4.02, -5.25, 19.86], [-6.03, -10.05, 20.95], [2.01, -6.23, 21.6], [2.01, -3.69, 22.68], [-8.04, -8.4, 24.14], [4.02, -4.6, 24.61], [-6.03, -9.49, 25.64], [2.01, -5.97, 26.89], [2.01, -3.54, 27.92], [4.02, -7.06, 28.39], [4.02, -4.44, 29.85], [-5.94, -9.23, 30.9], [2.01, -5.42, 31.59], [2.02, -2.89, 32.67], [-8.01, -7.46, 33.89], [3.96, -3.63, 34.72], [-6.06, -8.47, 35.54], [2.03, -7.68, 7.03], [0.0, -12.55, 7.87], [0.01, -8.75, 8.46], [-8.05, -6.03, 9.84], [2.01, -10.85, 10.94], [-0.0, -14.36, 11.59], [-0.0, -11.83, 12.69], [-0.0, -9.21, 14.15], [2.01, -12.73, 14.62], [2.01, -10.3, 15.65], [-0.0, -14.11, 16.9], [0.0, -11.68, 17.93], [0.0, -7.87, 18.4], [2.01, -12.58, 19.86], [2.01, -10.05, 20.95], [0.0, -13.55, 21.6], [-0.0, -11.02, 22.68], [-0.0, -8.4, 24.14], [2.01, -11.92, 24.61], [2.01, -9.49, 25.64], [-0.0, -13.3, 26.89], [0.0, -10.87, 27.92], [-8.04, -7.06, 28.39], [2.01, -11.77, 29.85], [1.97, -9.27, 31.0], [-0.01, -12.77, 31.58], [-0.03, -10.31, 32.79], [-0.01, -7.62, 34.28], [2.06, -11.14, 34.79], [2.03, -8.7, 35.69], [-2.0, -7.68, 7.03], [6.04, -5.22, 7.87], [-4.01, -8.75, 8.46], [8.04, -6.03, 9.84], [-2.01, -10.85, 10.94], [6.03, -7.03, 11.59], [6.03, -4.5, 12.69], [-4.02, -9.21, 14.15], [-2.01, -12.73, 14.62], [-2.01, -10.3, 15.65], [6.03, -6.78, 16.9], [-4.02, -11.68, 17.93], [-4.02, -7.87, 18.4], [-2.01, -12.58, 19.86], [-2.01, -10.05, 20.95], [6.03, -6.23, 21.6], [-4.02, -11.02, 22.68], [-4.02, -8.4, 24.14], [-2.01, -11.92, 24.61], [-2.01, -9.49, 25.64], [6.03, -5.97, 26.89], [-4.02, -10.87, 27.92], [8.04, -7.06, 28.39], [-2.01, -11.77, 29.85], [-1.97, -9.28, 31.02], [5.99, -5.44, 31.57], [-4.04, -10.25, 32.74], [-3.93, -7.57, 34.06], [-2.05, -11.17, 34.72], [-2.07, -8.72, 35.62], [3.58, -6.9, 60.17], [4.27, -4.3, 59.37], [6.98, -8.18, 59.38], [-1.96, -6.29, 58.34], [4.6, -8.43, 58.17], [-1.55, -3.17, 57.34], [4.82, -5.04, 56.99], [-4.06, -3.27, 56.26], [-1.35, -7.19, 56.0], [-0.69, -4.48, 55.22], [4.33, -8.15, 54.25], [7.02, -8.4, 53.51], [4.33, -4.49, 53.27], [-3.57, -3.84, 52.48], [3.44, -6.78, 52.15], [-0.58, -4.63, 51.45], [6.44, -7.57, 51.13], [-1.46, -6.92, 50.33], [5.9, -10.33, 50.1], [-1.47, -3.27, 49.35], [3.56, -6.93, 48.38], [4.23, -4.22, 47.64], [6.91, -8.14, 47.4], [-1.94, -6.35, 46.6], [4.45, -8.29, 46.28], [-1.58, -3.12, 45.57], [4.8, -5.06, 45.26], [-4.05, -3.27, 44.46], [-1.36, -7.19, 44.22], [-0.69, -4.48, 43.48], [4.25, -8.17, 42.51], [6.95, -8.49, 41.81], [4.28, -4.55, 41.46], [-3.64, -3.91, 40.81], [3.41, -6.88, 40.38], [-0.38, -4.9, 39.77], [6.37, -7.64, 39.4], [-1.47, -6.89, 38.39], [5.89, -10.34, 38.46], [-1.52, -3.19, 37.72], [-3.12, -11.79, 60.17], [-2.43, -9.18, 59.37], [0.28, -13.06, 59.38], [1.39, -3.85, 58.34], [7.95, -5.99, 58.17], [-8.26, -8.06, 57.34], [-1.89, -9.93, 56.99], [-0.7, -0.83, 56.26], [2.0, -4.75, 56.0], [2.66, -2.04, 55.22], [7.68, -5.7, 54.25], [0.32, -13.29, 53.51], [-2.37, -9.37, 53.27], [-0.22, -1.39, 52.48], [-3.27, -11.66, 52.15], [2.77, -2.19, 51.45], [-0.27, -12.46, 51.13], [1.89, -4.48, 50.33], [9.25, -7.89, 50.1], [-8.17, -8.15, 49.35], [-3.14, -11.81, 48.38], [-2.48, -9.1, 47.64], [0.21, -13.03, 47.4], [1.41, -3.91, 46.6], [7.8, -5.85, 46.28], [-8.28, -8.01, 45.57], [-1.9, -9.94, 45.26], [-0.7, -0.83, 44.46], [1.99, -4.75, 44.22], [2.66, -2.04, 43.48], [7.59, -5.78, 42.52], [0.25, -13.37, 41.79], [-2.44, -9.45, 41.44], [-0.27, -1.36, 40.86], [-3.24, -11.76, 40.39], [2.94, -2.5, 39.68], [-0.33, -12.34, 39.46], [1.87, -4.56, 38.36], [-0.86, -0.68, 38.44], [-8.2, -8.18, 37.77], [0.23, -9.34, 60.17], [0.92, -6.74, 59.37], [3.63, -10.62, 59.38], [-5.31, -8.74, 58.34], [1.25, -10.87, 58.17], [-4.9, -5.62, 57.34], [1.46, -7.48, 56.99], [-7.41, -5.72, 56.26], [-4.7, -9.63, 56.0], [-4.05, -6.93, 55.22], [0.98, -10.59, 54.25], [3.67, -10.85, 53.51], [0.98, -6.93, 53.27], [-6.92, -6.28, 52.48], [0.09, -9.22, 52.15], [-3.93, -7.07, 51.45], [3.08, -10.02, 51.13], [-4.81, -9.37, 50.33], [2.54, -12.77, 50.1], [-4.82, -5.71, 49.35], [0.21, -9.37, 48.38], [0.87, -6.66, 47.64], [3.56, -10.58, 47.4], [-5.29, -8.79, 46.6], [1.1, -10.74, 46.28], [-4.93, -5.56, 45.57], [1.45, -7.5, 45.26], [-7.4, -5.71, 44.46], [-4.71, -9.63, 44.22], [-4.05, -6.93, 43.48], [0.95, -10.57, 42.56], [3.62, -10.94, 41.77], [0.93, -6.93, 41.42], [-6.98, -6.27, 40.78], [0.06, -9.46, 40.38], [-3.88, -7.19, 39.57], [3.01, -10.03, 39.39], [-4.77, -9.48, 38.4], [-7.51, -5.48, 38.39], [-4.91, -5.74, 37.57]], "relaxed_positions_A": [[6.05, -7.68, 7.03], [-6.03, -5.22, 7.87], [4.04, -8.75, 8.46], [-4.03, -6.03, 9.84], [-4.02, -3.52, 10.94], [-6.03, -7.03, 11.59], [-6.03, -4.5, 12.69], [4.02, -9.21, 14.15], [-4.02, -5.41, 14.62], [-4.02, -2.97, 15.65], [-6.03, -6.78, 16.9], [4.02, -11.68, 17.93], [4.02, -7.87, 18.4], [-4.02, -5.25, 19.86], [6.03, -10.05, 20.95], [-6.03, -6.23, 21.6], [4.02, -11.02, 22.68], [4.02, -8.4, 24.14], [-4.02, -4.6, 24.61], [6.03, -9.49, 25.64], [-6.03, -5.97, 26.89], [4.02, -10.87, 27.92], [-4.02, -7.06, 28.39], [-4.02, -4.44, 29.85], [5.97, -9.27, 30.95], [-6.02, -5.44, 31.58], [4.02, -10.3, 32.72], [3.98, -7.59, 34.09], [-3.95, -3.74, 34.61], [6.11, -8.59, 35.41], [0.01, -0.35, 7.03], [-2.01, -5.22, 7.87], [8.06, -8.75, 8.46], [-0.0, -6.03, 9.84], [0.0, -3.52, 10.94], [-2.01, -7.03, 11.59], [-2.01, -4.5, 12.69], [-2.01, -1.88, 14.15], [0.0, -5.41, 14.62], [0.0, -2.97, 15.65], [-2.01, -6.78, 16.9], [-2.01, -4.35, 17.93], [8.04, -7.87, 18.4], [0.0, -5.25, 19.86], [0.0, -2.72, 20.95], [-2.01, -6.23, 21.6], [-2.01, -3.69, 22.68], [8.04, -8.4, 24.14], [0.0, -4.6, 24.61], [0.0, -2.16, 25.64], [-2.01, -5.97, 26.89], [-2.01, -3.54, 27.92], [0.0, -7.06, 28.39], [0.0, -4.44, 29.85], [0.01, -1.92, 30.9], [-2.0, -5.44, 31.55], [-2.0, -2.94, 32.62], [7.99, -7.53, 33.76], [0.05, -3.7, 34.52], [-0.03, -1.18, 35.23], [-6.02, -7.68, 7.03], [2.01, -5.22, 7.87], [-8.03, -8.75, 8.46], [4.02, -6.03, 9.84], [4.02, -3.52, 10.94], [2.01, -7.03, 11.59], [2.01, -4.5, 12.69], [2.01, -1.88, 14.15], [4.02, -5.41, 14.62], [4.02, -2.97, 15.65], [2.01, -6.78, 16.9], [2.01, -4.35, 17.93], [-8.04, -7.87, 18.4], [4.02, -5.25, 19.86], [-6.03, -10.05, 20.95], [2.01, -6.23, 21.6], [2.01, -3.69, 22.68], [-8.04, -8.4, 24.14], [4.02, -4.6, 24.61], [-6.03, -9.49, 25.64], [2.01, -5.97, 26.89], [2.01, -3.54, 27.92], [4.02, -7.06, 28.39], [4.02, -4.44, 29.85], [-5.95, -9.25, 30.93], [2.01, -5.43, 31.58], [2.02, -2.93, 32.67], [-8.02, -7.5, 33.84], [3.97, -3.67, 34.71], [-6.05, -8.49, 35.45], [2.03, -7.68, 7.03], [0.0, -12.55, 7.87], [0.01, -8.75, 8.46], [-8.05, -6.03, 9.84], [2.01, -10.85, 10.94], [-0.0, -14.36, 11.59], [0.0, -11.83, 12.69], [0.0, -9.21, 14.15], [2.01, -12.73, 14.62], [2.01, -10.3, 15.65], [0.0, -14.11, 16.9], [0.0, -11.68, 17.93], [0.0, -7.87, 18.4], [2.01, -12.58, 19.86], [2.01, -10.05, 20.95], [0.0, -13.55, 21.6], [0.0, -11.02, 22.68], [0.0, -8.4, 24.14], [2.01, -11.92, 24.61], [2.01, -9.49, 25.64], [0.0, -13.3, 26.89], [0.0, -10.87, 27.92], [-8.04, -7.06, 28.39], [2.01, -11.77, 29.85], [1.98, -9.29, 31.03], [-0.01, -12.78, 31.57], [-0.02, -10.34, 32.78], [0.0, -7.65, 34.2], [2.06, -11.14, 34.81], [2.04, -8.69, 35.64], [-2.0, -7.68, 7.03], [6.04, -5.22, 7.87], [-4.01, -8.75, 8.46], [8.04, -6.03, 9.84], [-2.01, -10.85, 10.94], [6.03, -7.03, 11.59], [6.03, -4.5, 12.69], [-4.02, -9.21, 14.15], [-2.01, -12.73, 14.62], [-2.01, -10.3, 15.65], [6.03, -6.78, 16.9], [-4.02, -11.68, 17.93], [-4.02, -7.87, 18.4], [-2.01, -12.58, 19.86], [-2.01, -10.05, 20.95], [6.03, -6.23, 21.6], [-4.02, -11.02, 22.68], [-4.02, -8.4, 24.14], [-2.01, -11.92, 24.61], [-2.01, -9.49, 25.64], [6.03, -5.97, 26.89], [-4.02, -10.87, 27.92], [8.04, -7.06, 28.39], [-2.01, -11.77, 29.85], [-1.97, -9.29, 31.05], [6.0, -5.45, 31.56], [-4.04, -10.29, 32.73], [-3.94, -7.59, 33.97], [-2.05, -11.16, 34.73], [-2.07, -8.71, 35.58], [3.53, -6.95, 60.14], [4.22, -4.35, 59.34], [6.93, -8.23, 59.35], [-2.01, -6.34, 58.31], [4.55, -8.48, 58.14], [-1.6, -3.22, 57.31], [4.77, -5.09, 56.96], [-4.1, -3.32, 56.23], [-1.4, -7.24, 55.97], [-0.74, -4.54, 55.19], [4.29, -8.2, 54.22], [6.98, -8.46, 53.48], [4.28, -4.54, 53.24], [-3.62, -3.89, 52.45], [3.39, -6.83, 52.12], [-0.63, -4.68, 51.42], [6.39, -7.62, 51.1], [-1.51, -6.97, 50.3], [5.85, -10.38, 50.07], [-1.52, -3.32, 49.32], [3.51, -6.98, 48.35], [4.18, -4.27, 47.61], [6.86, -8.19, 47.37], [-1.99, -6.4, 46.57], [4.41, -8.35, 46.25], [-1.63, -3.17, 45.54], [4.76, -5.11, 45.23], [-4.1, -3.32, 44.43], [-1.4, -7.24, 44.19], [-0.74, -4.54, 43.45], [4.24, -8.17, 42.5], [6.96, -8.45, 41.79], [4.27, -4.57, 41.45], [-3.65, -3.9, 40.8], [3.4, -6.89, 40.36], [-0.45, -4.84, 39.75], [6.37, -7.65, 39.39], [-1.48, -6.89, 38.39], [5.89, -10.38, 38.42], [-1.51, -3.25, 37.72], [-3.17, -11.84, 60.14], [-2.48, -9.23, 59.34], [0.23, -13.11, 59.35], [1.34, -3.9, 58.31], [7.9, -6.04, 58.14], [-8.3, -8.11, 57.31], [-1.93, -9.98, 56.96], [-0.75, -0.88, 56.23], [1.95, -4.8, 55.97], [2.61, -2.09, 55.19], [7.64, -5.75, 54.22], [0.28, -13.34, 53.48], [-2.42, -9.42, 53.24], [-0.26, -1.44, 52.45], [-3.31, -11.71, 52.12], [2.73, -2.24, 51.42], [-0.31, -12.51, 51.1], [1.84, -4.53, 50.3], [9.2, -7.94, 50.07], [-8.22, -8.2, 49.32], [-3.19, -11.86, 48.35], [-2.52, -9.15, 47.61], [0.16, -13.08, 47.37], [1.36, -3.96, 46.57], [7.76, -5.9, 46.25], [-8.33, -8.06, 45.54], [-1.95, -9.99, 45.23], [-0.75, -0.88, 44.43], [1.95, -4.8, 44.19], [2.61, -2.09, 43.45], [7.57, -5.76, 42.51], [0.27, -13.34, 41.77], [-2.44, -9.46, 41.45], [-0.27, -1.38, 40.85], [-3.25, -11.76, 40.37], [2.91, -2.45, 39.71], [-0.35, -12.4, 39.43], [1.86, -4.54, 38.41], [-0.82, -0.7, 38.42], [-8.19, -8.21, 37.74], [0.18, -9.4, 60.14], [0.87, -6.79, 59.34], [3.58, -10.67, 59.35], [-5.36, -8.79, 58.31], [1.2, -10.92, 58.14], [-4.95, -5.67, 57.31], [1.42, -7.53, 56.96], [-7.45, -5.77, 56.23], [-4.75, -9.68, 55.97], [-4.09, -6.98, 55.19], [0.93, -10.64, 54.22], [3.63, -10.9, 53.48], [0.93, -6.98, 53.24], [-6.97, -6.33, 52.45], [0.04, -9.27, 52.12], [-3.98, -7.12, 51.42], [3.04, -10.07, 51.1], [-4.86, -9.42, 50.3], [2.5, -12.83, 50.07], [-4.87, -5.76, 49.32], [0.16, -9.42, 48.35], [0.83, -6.71, 47.61], [3.51, -10.64, 47.37], [-5.34, -8.85, 46.57], [1.06, -10.79, 46.25], [-4.98, -5.62, 45.54], [1.41, -7.55, 45.23], [-7.45, -5.76, 44.43], [-4.75, -9.69, 44.19], [-4.09, -6.98, 43.45], [0.92, -10.58, 42.54], [3.63, -10.93, 41.76], [0.91, -6.98, 41.42], [-6.99, -6.29, 40.78], [0.07, -9.41, 40.37], [-3.88, -7.19, 39.6], [3.0, -10.05, 39.39], [-4.78, -9.48, 38.44], [-7.5, -5.52, 38.37], [-4.89, -5.76, 37.58]], "largest_force_eV_per_A": 0.038}, "run_times": ["structure search with the learned potential PET-MAD and D3 (270 atoms): 558 s on 16 vCPUs (AMD EPYC).", "r²SCAN+rVV10 potentials and edges of a bulk crystal in our DFT code, 2 runs (10 to 20 atoms): 6 to 27 s each on 16 vCPUs (AMD EPYC).", "HSE06 band edges of a bulk crystal in our DFT code, 2 runs (10 to 20 atoms): 19 to 43 s each on 16 vCPUs (AMD EPYC).", "r²SCAN+rVV10 relaxation of a slab in our DFT code (270 atoms): 899 s on 60 vCPUs (AMD EPYC).", "r²SCAN+rVV10 single point of a slab in our DFT code (270 atoms): 292 s on 60 vCPUs (AMD EPYC).", "r²SCAN+rVV10 relaxation of a slab in our DFT code, 2 runs (120 to 150 atoms): 160 to 579 s each on 16 vCPUs (AMD EPYC).", "r²SCAN+rVV10 single point of a slab in our DFT code, 2 runs (120 to 150 atoms): 64 to 189 s each on 16 vCPUs (AMD EPYC).", "r²SCAN+rVV10 relaxation of a slab in our DFT code, with no result as it stopped with an error, 2 runs: 480 to 484 s each on 16 vCPUs (AMD EPYC).", "r²SCAN+rVV10 single point of a slab in our DFT code, with no result as it stopped with an error, 2 runs: 508 to 533 s each on 16 vCPUs (AMD EPYC)."]}